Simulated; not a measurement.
{"property": "energy of slip along a plane", "host": "CdTe", "host_structure": "zinc-blende", "slip": "slip by 1/6[1 1 -2] on (1 1 1), in the glide set", "condition": "+2% of biaxial strain", "series": ["The slip by 1/6[1 1 -2] on (1 1 1), in the glide set in zinc-blende CdTe, by biaxial strain"], "definition": "It's the generalised stacking-fault energy: the excess over the perfect crystal, for each unit of area, as the crystal above a plane slips on that below. Its highest value is the unstable fault energy, and isn't a dislocation's Peierls barrier. On the straight path the atoms and the cell relax only along the normal. No atom relaxes along the vector, and the plane keeps its smallest cell, so a lower route may exist. The strain lies in the fault's plane, and the crystal is free along the normal.", "method": "r²SCAN, with plane waves and PAW, in a leaning periodic cell of 12 atoms with no vacuum, and one slip plane in its 22 Å. The learned potential PET-MAD mapped 99 shifts, up to 0.9 Å to either side of the straight path, in the unstrained neutral crystal. It found no route over 4% lower, and r²SCAN's top fell by under 2% when it was shaken and freed sideways. The plane waves faded out smoothly about a cutoff of 390 eV, with Gaussian smearing of 0.05 eV, and energies are taken to zero width. It was relaxed on 6×6×1 k-points, and its energy is on 10×10×1. The DFT code's search for lower electronic states ran on each final structure, and included magnetic ones. HSE06, PBEsol and LDA repeated the highest points and the end as single points on r²SCAN's structures, at 300, 300 and 300 eV. The structures were scaled by 0.990 for PBEsol and 0.977 for LDA, which brings the pure host to that functional's own volume. HSE06 took the coarser mesh, and its energies add r²SCAN's change from that to the finer one. There is no spin–orbit coupling, and no vibration or temperature. Neighbours are listed out to 3.46 Å, or to 1.22 times the nearest one's distance if that is more.", "known_errors": "The energy of slip hasn't been checked against measurements. Cells half as long again moved six curves' tops by 0.3% on average. A search on a wider grid, with about four times the points, found no lower unbroken path for any of 20 curves drawn at random. The effect of strain or of carriers hasn't been checked against measurements.", "geometry_r2SCAN": {"vector_in_the_printed_cells_ang": [2.365, 1.365, 0.0], "its_length_ang": 2.731, "gap_between_the_atomic_planes_ang": 0.88}, "straight_path": {"highest_energy_mJ_per_m2": {"r2SCAN": 460, "HSE06": 448, "PBEsol": 499, "LDA": 557}, "agreement": "The methods agree on the sign. They span 109, or 22% of their mean size.", "its_share_of_the_vector": 0.5, "steepest_slope_r2SCAN_GPa": 5.63, "curve_r2SCAN": {"share_of_the_vector": [0.1, 0.2, 0.3, 0.4, 0.5, 0.6, 0.7, 0.8, 0.9, 1.0], "energy_mJ_per_m2": [84.9, 235, 360, 435, 460, 437, 364, 242, 94.3, 12.6], "restoring_stress_GPa": [5.14, 5.3, 3.7, 1.83, 0.04, -1.76, -3.62, -5.2, -5.04, 0.0], "expansion_along_the_normal_ang": [0.06, 0.19, 0.29, 0.36, 0.38, 0.36, 0.3, 0.21, 0.09, 0.02], "gap_on_the_mesh_eV": [1.55, 1.33, 1.15, 1.03, 0.99, 1.03, 1.15, 1.33, 1.54, 1.6], "shortest_distance_across_the_plane_ang": ["Te–Cd 2.77", "Te–Cd 2.73", "Te–Cd 2.71", "Te–Cd 2.71", "Te–Cd 2.71", "Te–Cd 2.71", "Te–Cd 2.71", "Te–Cd 2.73", "Te–Cd 2.78", "Te–Cd 2.87"]}, "at_the_highest_point_r2SCAN": {"on_the_coarser_mesh_mJ_per_m2": 460, "nearest_inequivalent_atoms": [{"element": "Te", "height_ang": -4.36, "neighbours_ang": "1 Cd at 2.833, 3 Cd at 2.870", "bader_charge_e": -0.62}, {"element": "Cd", "height_ang": -3.48, "neighbours_ang": "1 Te at 2.823, 3 Te at 2.870", "bader_charge_e": 0.64}, {"element": "Te", "height_ang": -0.66, "neighbours_ang": "2 Cd at 2.706, 1 Cd at 2.823", "bader_charge_e": -0.65}, {"element": "Cd", "height_ang": 0.66, "neighbours_ang": "2 Te at 2.706, 1 Te at 2.806", "bader_charge_e": 0.61}, {"element": "Te", "height_ang": 3.46, "neighbours_ang": "1 Cd at 2.806, 3 Cd at 2.872", "bader_charge_e": -0.62}, {"element": "Cd", "height_ang": 4.35, "neighbours_ang": "1 Te at 2.834, 3 Te at 2.872", "bader_charge_e": 0.63}], "cell_ang": [[4.73, 0.0, 0.0], [2.365, 4.096, 0.0], [1.182, 0.683, 22.736]], "atoms_ang": ["Cd 2.365 1.365 0.351", "Te 2.365 1.365 3.184", "Cd 4.730 2.731 4.079", "Te 4.730 2.731 6.913", "Cd 7.094 4.096 7.795", "Te 7.094 4.096 10.618", "Cd 3.547 2.048 11.934", "Te 3.547 2.048 14.739", "Cd 5.912 3.413 15.630", "Te 5.912 3.413 18.464", "Cd 1.182 0.683 19.359", "Te 1.182 0.683 22.192"]}}, "energy_at_the_straight_path's_end_mJ_per_m2": {"r2SCAN": 12.6, "HSE06": 12.1, "PBEsol": 15.5, "LDA": 19.2}, "perfect_crystal_r2SCAN": {"space_group": "F-43m (216)", "unstrained_cell_to_which_the_indices_refer": {"a_ang": 6.558, "b_ang": 6.558, "c_ang": 6.558, "alpha": 90.0, "beta": 90.0, "gamma": 90.0}, "bulk_modulus_at_fixed_shape_and_sites_GPa": 40, "unstrained_gap_eV": 1.17, "stress_xx_yy_zz_GPa_tension_positive": [1.4, 1.4, 0.0], "atoms": [{"element": "Cd", "neighbours_ang": "1 Te at 2.846, 3 Te at 2.869", "bader_charge_e": 0.63}, {"element": "Te", "neighbours_ang": "1 Cd at 2.846, 3 Cd at 2.869", "bader_charge_e": -0.63}]}, "run_times": ["r²SCAN relaxation of the perfect crystal, in the DFT code (2 atoms): 9 s on 8 vCPUs (AMD EPYC).", "a search of paths of slip on the learned potential PET-MAD (6 atoms): 28 s on 16 vCPUs (AMD EPYC).", "r²SCAN single points of the perfect crystal, in the DFT code (12 atoms): 76 s on 8 vCPUs (Intel Xeon).", "r²SCAN relaxations and single points along a slip, in the DFT code, 2 runs (12 atoms): 155 to 640 s each on 16 vCPUs (Intel Xeon).", "HSE06 single points on r²SCAN's structures, in the DFT code (12 atoms): 154 s on 16 vCPUs (AMD EPYC).", "PBEsol search for the perfect crystal's volume, in the DFT code (2 atoms): 4 s on 8 vCPUs (AMD EPYC).", "PBEsol single points on r²SCAN's structures, in the DFT code (12 atoms): 49 s on 16 vCPUs (Intel Xeon).", "LDA search for the perfect crystal's volume, in the DFT code (2 atoms): 3 s on 8 vCPUs (AMD EPYC).", "LDA single points on r²SCAN's structures, in the DFT code (12 atoms): 46 s on 16 vCPUs (Intel Xeon)."]}